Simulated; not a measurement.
{"formula": "Be2B24C", "space_group": "C222", "property": "relaxed structure and formation energy", "method": {"name": "r²SCAN", "program": "dft", "known_error": "On alloys and other crystals with few anions or none in our tests, it missed measured formation enthalpies by 0.05 eV per atom and volumes by 1.5% on average. Its competing phases and elements may have used any of our builds. Put on one zero, their energies agreed within 0.13 meV per atom in nine of ten, but about one magnetic run in fifty ended in another state."}, "notes": ["A learned potential took the relaxation's first steps, and DFT finished it. No distortion of lower symmetry was looked for, except any that an order of spins or orbitals brings, so the crystal may be unstable against one.", "The hull is built from a list of measured and predicted phases of these elements, in the same method. Most of those were relaxed by a learned potential and then loosely by DFT, which in a few left the potential's cell as it was.", "A label such as Be1 counts that element's sites, in the structure's order.", "The gap in r²SCAN is typically 20 to 30% too narrow, by our tests."], "values": {"formation_energy_eV_per_atom": -0.137, "energy_above_hull_meV_per_atom": 0, "cohesive_energy_eV_per_atom": 6.2, "band_gap_eV": 2.71, "gap_is_direct": false, "least_direct_gap_eV": 2.73, "density_g_per_cm3": 2.5, "volume_Å3_per_atom": 7.12, "magnetic_order": "none", "dimensions_of_bonding": 3, "is_polar": false, "nearest_neighbours_Å": {"B–C": 1.63, "B–B": 1.67, "Be–B": 1.91, "Be–C": 1.92}, "neighbours": {"Be1 and Be2": "8 B (4 at 1.91 to 1.93 and 4 at 2.41 to 2.44 Å) [4 more B at 2.63 to 2.68 Å]", "Be3": "1 C at 1.92 Å and 6 B (2 at 2.06, 2 at 2.14 and 2 at 2.17 Å) [4 more B at 2.29 to 2.33 Å]", "B1, B4, B5 and B11": "6 B at 1.67 to 1.84 Å", "B2 and B8": "6 B at 1.76 to 1.89 Å and 1 Be at 1.91 to 1.93 Å", "B3 and B6": "6 B at 1.78 to 1.91 Å and 1 Be at 2.41 to 2.44 Å", "B7": "1 C at 1.63 Å and 5 B at 1.77 to 1.84 Å", "B9 and B10": "6 B at 1.70 to 1.81 Å and 1 Be at 2.14 to 2.17 Å", "B12": "1 C at 1.64 Å, 5 B at 1.76 to 1.83 Å and 1 Be at 2.06 Å", "C": "4 B (2 at 1.63 and 2 at 1.64 Å) and 1 Be at 1.92 Å"}, "lowest_mixture_of_other_formulas": [{"formula": "B", "share_of_atoms": 0.407}, {"formula": "BeB7", "space_group": "Cm", "share_of_atoms": 0.296, "formation_energy_eV_per_atom": -0.092, "structure_is_from": "our own calculations"}, {"formula": "BeB6C", "space_group": "C2/m", "share_of_atoms": 0.296, "formation_energy_eV_per_atom": -0.191, "structure_is_from": "our own calculations"}], "energy_above_that_mixture_meV_per_atom": -53}, "structure": {"cell": {"a": 12.26, "b": 12.416, "c": 5.053}, "sites": [["Be", "2a", 0, 0, 0], ["Be", "2c", 0.5, 0, 0.5], ["Be", "4k", 0.25, 0.25, 0.645], ["B", "8l", 0.0053, 0.252, 0.3341], ["B", "8l", 0.0443, 0.1362, 0.1506], ["B", "8l", 0.044, 0.3696, 0.1561], ["B", "8l", 0.0959, 0.1817, 0.8363], ["B", "8l", 0.0957, 0.3251, 0.8392], ["B", "8l", 0.1279, 0.0439, 0.3443], ["B", "8l", 0.1293, 0.2519, 0.1293], ["B", "8l", 0.135, 0.4555, 0.3484], ["B", "8l", 0.1731, 0.0927, 0.6626], ["B", "8l", 0.1802, 0.4075, 0.6658], ["B", "8l", 0.2477, 0.0054, 0.1647], ["B", "8l", 0.2478, 0.1258, 0.375], ["C", "4k", 0.25, 0.25, 0.2649]], "relaxed_in": "r²SCAN", "before_relaxation": {"source": "a guess, made by putting other elements into another crystal's structure, and relaxing or resizing it with learned potentials", "space_group": "C2", "cell": {"a": 12.353, "b": 12.258, "c": 5.073, "beta": 90.01}, "sites": [["Be", "2a", 0, 0, 0], ["Be", "2b", 0, 0.4955, 0.5], ["Be", "4c", 0.2495, 0.7498, 0.8497], ["B", "4c", 0.0055, 0.7473, 0.3358], ["B", "4c", 0.0056, 0.2522, 0.6642], ["B", "4c", 0.0442, 0.372, 0.8456], ["B", "4c", 0.0441, 0.6273, 0.1547], ["B", "4c", 0.0446, 0.1348, 0.8467], ["B", "4c", 0.0445, 0.8648, 0.1532], ["B", "4c", 0.0922, 0.1791, 0.1663], ["B", "4c", 0.0923, 0.8205, 0.8337], ["B", "4c", 0.0926, 0.3261, 0.163], ["B", "4c", 0.0926, 0.6735, 0.8374], ["B", "4c", 0.1269, 0.2518, 0.876], ["B", "4c", 0.1267, 0.7476, 0.124], ["B", "4c", 0.1297, 0.0437, 0.6541], ["B", "4c", 0.1295, 0.9557, 0.3457], ["B", "4c", 0.1358, 0.5441, 0.3487], ["B", "4c", 0.1365, 0.4555, 0.6518], ["B", "4c", 0.1754, 0.0955, 0.3394], ["B", "4c", 0.1754, 0.9041, 0.6604], ["B", "4c", 0.1807, 0.4044, 0.3364], ["B", "4c", 0.1807, 0.5954, 0.6642], ["B", "4c", 0.2477, 0.0056, 0.8336], ["B", "4c", 0.2482, 0.1292, 0.6279], ["B", "4c", 0.248, 0.8703, 0.372], ["B", "4c", 0.2477, 0.994, 0.1663], ["C", "4c", 0.2499, 0.7498, 0.239]]}}, "notes_on_the_results": {"notes": ["The crystal's relaxation began in space group C2 with 54 atoms in the primitive cell, and ended within 0.03 Å of the higher symmetry of space group C222.", "The formation energy is relative to hcp Be, α-rhombohedral B and graphite.", "No other structure of this formula was found to lie lower.", "No moments survive from a start with parallel spins.", "The band gap is indirect, from Γ to the zone-boundary point k = (0, 1, 0.5). The least direct gap lies at the zone-boundary point k = (0, 1, 0.5). Here k is in the reciprocal axes of the conventional cell."]}, "run_times": {"relaxation_and_ground_state": ["The learned potential PET-MAD, first guess at the structure, which DFT may not use (54 atoms): 11 s on 4 vCPUs (AMD EPYC).", "r²SCAN single point (54 atoms, 24 k-points, spin-polarised): 20 s on 16 vCPUs (Intel Xeon).", "r²SCAN relaxation, 2 runs (54 atoms): 23 s (24 k-points, 8 steps) and 24 s (90 k-points, 2 steps) on 16 vCPUs (Intel Xeon).", "r²SCAN single point with band energies, 2 runs (54 atoms, 24 k-points): 12 s (bands at 10 k-points) and 20 s (bands at 44 k-points) on 16 vCPUs (Intel Xeon).", "Together these used 27 vCPU-minutes."]}}